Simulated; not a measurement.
{"material": "F-43m YPtSb(110) on P-4m2 InGaSb₂(100) [zincblende (110)]", "family": "junctions of semiconductors and insulators", "design": {"substrate": "InGaSb2", "film": "YPtSb", "fit": 1}, "method": "One abrupt interface between two stoichiometric slabs in vacuum, at 0 K, with the film strained to the substrate. Indices are on the axes of each space group's standard setting. Each crystal was relaxed beforehand in r²SCAN+rVV10 in VASP. The learned potential PET-MAD ranked its faces and endings, and with D3 chose the arrangement, and but for magnetic metals and some other magnets set the film's thinning and inner displacements and each slab's far face, which DFT holds as they are. r²SCAN+rVV10 in our DFT code (PAW, 480 eV, dipole correction) relaxed up to 6 Å on each side of the interface, and the same atoms of each slab alone, for up to three pairs of endings. The values are those of the pair with the highest work of separation less the cost of its two cuts, which is the potential's less what the bare slabs gain in DFT. Band edges are those of the unstrained bulk crystals in HSE06, plus any spin–orbit shift, lined up by the atoms' potentials in each slab's middle, and followed to the interface along any field there. The spin–orbit shifts of InGaSb₂ are HSE06's own, on that build. They're how far the whole zone's edges move, against the mean potential, when the coupling is turned on. The spin–orbit shifts of YPtSb are from r²SCAN in VASP.", "check_against_measurements": {"summary": "The valence offsets were compared with published measurements on 103 pairs, whatever face was measured, and the conduction offsets on 40, many of them derived from measured gaps. They were 0.91 and 0.93 eV off (root mean square). Half of the valence offsets were within 0.38 eV, but 19 missed by over 1 eV, and the worst by 3.9 eV. Sorted afterwards, those with a face that is said to be made neutral by a partly filled plane, or with a warning of a field, did no better than predicting no change, and those with a gap of over 6 eV were about 1.2 eV off. The work and the dipole are unchecked. About a fifth of the library was added after this comparison: most of its magnets, ordered alloys and semimetals, every crystal of over 24 atoms, and those with Pr, Nd or a noble gas.", "properties": {"valence offset": {"bar": "missed, with a mean error in a change of 0.92 eV, against a bar of 0.35 and 1.76 for predicting no change", "least_change_taken_as_resolved": "0.95 eV"}, "conduction offset": {"bar": "missed, with a mean error in a change of 0.70 eV, against a bar of 0.35 and 1.42 for predicting no change", "least_change_taken_as_resolved": "0.95 eV"}}}, "known_limit": "Our DFT code often warns that a k-mesh, which is shifted off Γ, lacks the crystal's symmetry. For 107 bulk crystals with that warning, the HSE06 gaps were within 0.1 eV of VASP's. Its effect on the slabs is untested.", "warnings": ["Under this face, InGaSb₂'s ordered cell has planes with unlike shares of In and Ga, where a random alloy's are alike. So its bare levels and the values belong to this ordering and ending, and needn't be the alloy's.", "InGaSb₂ is a small ordered cell, which stands for a crystal whose mixed atoms are usually disordered. Its gap and band edges may differ from a random one's by a few tenths of an eV.", "Nothing tests how far the two crystals would react in time, or whether this interface could be grown. Other faces, endings or oxygen contents can give very different values."], "caution": "Some of these results are doubtful; see the notes after them.", "substrate": {"formula": "InGaSb2", "space_group": "P-4m2", "lattice_lengths_A": [4.445, 4.445, 6.388], "face": "(100)", "cells_in_the_ending": 1, "outer_planes_before_relaxing": "GaSb, InSb at 2.2 Å", "on_the_relaxed_bare_face": "each element's outermost atom lies at a depth of 0.0 Å for Sb, 0.9 Å for Ga and 2.4 Å for In", "hse06_gap_eV": 0.08, "r2scan_rvv10_gap_without_spin_orbit_coupling_eV": 0.06, "spin_orbit_coupling_included": true, "bare_ionisation_energy_eV": 4.56, "bare_electron_affinity_eV": 4.48}, "film": {"formula": "YPtSb", "space_group": "F-43m", "lattice_lengths_A": [6.566, 6.566, 6.566], "face": "(110)", "cells_in_the_ending": 1, "outer_planes_before_relaxing": "YPtSb, YPtSb at 2.3 Å", "on_the_relaxed_bare_face": "each element's outermost atom lies at a depth of 0.0 Å for Sb, 0.2 Å for Y and 0.4 Å for Pt", "note": "The lattice lengths are the unstrained crystal's, and the bare levels the strained film's.", "hse06_gap_eV": 0.64, "r2scan_rvv10_gap_without_spin_orbit_coupling_eV": 0.53, "spin_orbit_coupling_included": true, "bare_ionisation_energy_eV": 3.59, "bare_electron_affinity_eV": 2.95}, "fit": "1 cell of YPtSb(110) on 1 of InGaSb₂(100), with [1-10] along [010], in 28.4 Å² and 50 atoms; the film is strained by −2.7% and −4.3% in the plane and +3.3% along its normal", "values": {"valence_offset_eV": null, "conduction_offset_eV": null, "work_of_separation_J_per_m2": 1.63, "shortest_distance_across_A": 2.77, "interface_dipole_eV": null, "alignment": null}, "standard_errors": {"valence_offset_eV": null, "conduction_offset_eV": null, "interface_dipole_eV": null, "shortest_distance_across_A": 0.02}, "definitions": {"valence_offset_eV": "The film's valence edge less the substrate's.", "conduction_offset_eV": "The film's conduction edge less the substrate's.", "work_of_separation_J_per_m2": "The energy to part the interface into two relaxed slabs, with the film still strained.", "shortest_distance_across_A": "The shortest distance between an atom of the substrate and one of the film.", "interface_dipole_eV": "How far joining raises the film's levels against the substrate's, from where a common vacuum level puts them.", "standard_errors": "Rough allowances for tied endings, a field in a slab, charge in r²SCAN's bands or a semimetal's gap on the k-mesh. They aren't statistical, and leave out the method's own error."}, "search": ["the learned potential PET-MAD, with D3's dispersion, relaxed 32 placings of 2 pairs of endings, and has a work of separation of 1.57 J/m² for this one", "InGaSb₂ ends, before relaxing and in one cell of its face, in GaSb, InSb at 2.2 Å", "YPtSb ends, before relaxing and in one cell of its face, in YPtSb, YPtSb at 2.3 Å", "InGaSb₂'s indices are on its ordered cell's axes, and its (100) is the (110) face of its parent zincblende"], "other_endings": null, "bonding": "shortest distance across 2.77 Å (Sb–Ga, the film's atom first); contacts within 1.17 times their covalent radii and 0.7 Å of both atoms' shortest: Sb–Ga 3.5 per nm² at 2.77 Å, Pt–Sb 3.5 per nm² at 2.79 Å, Y–Ga 3.5 per nm² at 2.93 Å, Y–Sb 7.0 per nm² at 3.17 Å", "structure": {"cell_A": [[4.445, 0.0, 0.0], [0.0, 6.388, 0.0], [0.0, 0.0, 57.6]], "symbols": "In Sb Ga Sb In Sb Ga Sb In Sb Ga Sb In Sb Ga Sb In Sb Ga Sb Y Pt Sb Y Pt Sb Y Pt Sb Y Pt Sb Y Pt Sb Y Pt Sb Y Pt Sb Y Pt Sb Y Pt Sb Y Pt Sb", "substrate_atoms": 20, "positions_from_the_learned_potential_A": [[4.44, 5.94, 7.45], [2.22, 4.46, 6.7], [2.23, 3.25, 9.08], [0.0, 1.75, 9.14], [0.0, 0.0, 11.36], [2.22, 4.68, 11.36], [2.22, 3.19, 13.58], [0.0, 1.71, 13.58], [0.0, 0.0, 15.81], [2.22, 4.68, 15.81], [2.22, 3.19, 18.03], [0.0, 1.71, 18.03], [0.0, 0.0, 20.25], [2.22, 4.68, 20.25], [2.22, 3.18, 22.44], [0.0, 1.71, 22.48], [0.0, 0.02, 24.72], [2.22, 4.7, 24.64], [2.22, 3.31, 26.85], [0.0, 1.63, 27.0], [0.01, 4.84, 50.8], [2.23, 3.13, 50.59], [0.01, 1.56, 50.9], [2.23, 1.61, 48.37], [0.01, 6.33, 48.4], [2.23, 4.77, 48.38], [0.01, 4.83, 45.99], [2.23, 3.17, 45.99], [0.01, 1.56, 45.99], [2.23, 1.63, 43.59], [0.01, 6.36, 43.59], [2.23, 4.76, 43.59], [0.01, 4.83, 41.2], [2.23, 3.17, 41.2], [0.01, 1.56, 41.2], [2.23, 1.63, 38.8], [0.01, 6.36, 38.8], [2.23, 4.76, 38.8], [0.01, 4.83, 36.4], [2.23, 3.17, 36.4], [0.01, 1.56, 36.4], [2.23, 1.63, 34.01], [0.01, 6.36, 34.0], [2.23, 4.76, 34.01], [0.01, 4.83, 31.6], [2.23, 3.18, 31.64], [0.01, 1.56, 31.64], [2.23, 1.65, 29.29], [0.0, 6.35, 29.21], [2.23, 4.79, 29.19]], "relaxed_positions_A": [[4.44, 5.94, 7.45], [2.22, 4.46, 6.7], [2.23, 3.25, 9.08], [0.0, 1.75, 9.14], [0.0, 0.0, 11.36], [2.22, 4.68, 11.36], [2.22, 3.19, 13.58], [0.0, 1.71, 13.58], [0.0, 0.0, 15.81], [2.22, 4.68, 15.81], [2.22, 3.19, 18.03], [0.0, 1.71, 18.03], [0.0, 0.0, 20.25], [2.22, 4.68, 20.25], [2.22, 3.18, 22.46], [0.0, 1.7, 22.48], [0.0, 0.03, 24.74], [2.22, 4.71, 24.65], [2.23, 3.32, 26.87], [0.0, 1.61, 27.03], [0.0, 4.82, 50.82], [2.22, 3.11, 50.61], [0.0, 1.55, 50.92], [2.23, 1.6, 48.38], [0.0, 6.31, 48.42], [2.23, 4.75, 48.4], [0.0, 4.81, 46.01], [2.23, 3.15, 46.01], [0.0, 1.55, 46.01], [2.23, 1.61, 43.61], [0.0, 6.34, 43.61], [2.23, 4.74, 43.61], [0.0, 4.81, 41.22], [2.23, 3.15, 41.21], [0.0, 1.55, 41.22], [2.23, 1.61, 38.82], [0.0, 6.34, 38.82], [2.23, 4.74, 38.82], [0.0, 4.81, 36.42], [2.23, 3.15, 36.42], [0.0, 1.55, 36.42], [2.23, 1.61, 34.02], [0.0, 6.34, 34.02], [2.23, 4.74, 34.02], [0.0, 4.8, 31.62], [2.23, 3.15, 31.65], [0.0, 1.55, 31.65], [2.23, 1.66, 29.29], [0.0, 6.39, 29.31], [2.23, 4.82, 29.2]], "largest_force_eV_per_A": 0.027}, "notes_on_the_results": {"warnings": ["Spin–orbit coupling may close or invert InGaSb₂'s gap, so its edges may be out by a few tenths of an eV.", "In the slab of YPtSb, the elements' potentials have shifted from the bulk's by amounts that differ by 0.25 eV, and their mean places its edges.", "Alone, the slab of YPtSb has states deep in its gap, as a face that isn't fully reconstructed does. Its bare levels, the dipole and the work may therefore be far from a real surface's, and so may the line-up where the crystals hardly bond.", "The comparison with measurements had no search of the whole zone, and took every spin–orbit shift from r²SCAN, so it doesn't test how the edges of InGaSb₂ are found here.", "Another pair of endings ties with the first, in this ranking or in the potential's alone, so its values could have come first."], "why_null": "Values of valence_offset_eV, conduction_offset_eV, interface_dipole_eV, alignment and other_endings that aren't known to be sound are left out."}, "run_times": ["structure search with the learned potential PET-MAD and D3 (50 atoms): 102 s on 16 vCPUs (AMD EPYC).", "r²SCAN+rVV10 potentials and edges of a bulk crystal in our DFT code, 2 runs (3 to 4 atoms): 4 to 6 s each on 16 vCPUs (AMD EPYC).", "HSE06 band edges of a bulk crystal in our DFT code, 2 runs (3 to 4 atoms): 6 to 9 s each on 16 vCPUs (AMD EPYC).", "r²SCAN+rVV10 relaxation of a slab in our DFT code, 5 runs (20 to 50 atoms): 55 to 213 s each on 16 vCPUs (AMD EPYC, Intel Xeon).", "r²SCAN+rVV10 single point of a slab in our DFT code, 5 runs (20 to 50 atoms): 13 to 85 s each on 16 vCPUs (AMD EPYC).", "HSE06 band edges of InGaSb₂, at listed points and over the zone, in our DFT code (4 atoms): 8 s on 16 vCPUs (AMD EPYC).", "HSE06 band edges of InGaSb₂ over the zone, without and with spin–orbit coupling, each started from r²SCAN, in our DFT code (4 atoms): 70 s on 16 vCPUs (Intel Xeon).", "HSE06 band edges of YPtSb, at listed points and over the zone, in our DFT code (3 atoms): 12 s on 16 vCPUs (Intel Xeon)."]}